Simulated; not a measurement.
{"material": "Pm-3m BaSnO₃(110) on Pnma GeS(001)", "family": "junctions of semiconductors and insulators", "design": {"substrate": "GeS", "film": "BaSnO3", "fit": 1}, "method": "One abrupt interface between two stoichiometric slabs in vacuum, at 0 K, with the film strained to the substrate. Indices are on the axes of each space group's standard setting. Each crystal was relaxed beforehand in r²SCAN+rVV10 in VASP. The learned potential PET-MAD ranked its faces and endings, and with D3 chose the arrangement, and but for magnetic metals and some other magnets set the film's thinning and inner displacements and each slab's far face, which DFT holds as they are. r²SCAN+rVV10 in our DFT code (PAW, 480 eV, dipole correction) relaxed up to 6 Å on each side of the interface, and the same atoms of each slab alone, for up to three pairs of endings. The values are those of the pair with the highest work of separation less the cost of its two cuts, which is the potential's less what the bare slabs gain in DFT. Band edges are those of the unstrained bulk crystals in HSE06, plus any spin–orbit shift from r²SCAN in VASP, lined up by the atoms' potentials in each slab's middle, and followed to the interface along any field there.", "check_against_measurements": {"summary": "The valence offsets were compared with published measurements on 103 pairs, whatever face was measured, and the conduction offsets on 40, many of them derived from measured gaps. They were 0.91 and 0.93 eV off (root mean square). Half of the valence offsets were within 0.38 eV, but 19 missed by over 1 eV, and the worst by 3.9 eV. Sorted afterwards, those with a face that is said to be made neutral by a partly filled plane, or with a warning of a field, did no better than predicting no change, and those with a gap of over 6 eV were about 1.2 eV off. The work and the dipole are unchecked. About a fifth of the library was added after this comparison: most of its magnets, ordered alloys and semimetals, every crystal of over 24 atoms, and those with Pr, Nd or a noble gas.", "properties": {"valence offset": {"bar": "missed, with a mean error in a change of 0.92 eV, against a bar of 0.35 and 1.76 for predicting no change", "least_change_taken_as_resolved": "0.95 eV"}, "conduction offset": {"bar": "missed, with a mean error in a change of 0.70 eV, against a bar of 0.35 and 1.42 for predicting no change", "least_change_taken_as_resolved": "0.95 eV"}}}, "warnings": ["Nothing tests how far the two crystals would react in time, or whether this interface could be grown. Other faces, endings or oxygen contents can give very different values."], "caution": "Some of these results are doubtful; see the notes after them.", "substrate": {"formula": "GeS", "space_group": "Pnma", "lattice_lengths_A": [10.519, 3.602, 4.409], "face": "(001)", "cells_in_the_ending": 1, "outer_planes_before_relaxing": "Ge, S₂ at 1.6 Å, Ge at 2.2 Å", "on_the_relaxed_bare_face": "each element's outermost atom lies at a depth of 0.0 Å for Ge and 1.2 Å for S", "hse06_gap_eV": 1.69, "r2scan_rvv10_gap_without_spin_orbit_coupling_eV": 1.3, "spin_orbit_coupling_included": true, "bare_ionisation_energy_eV": 5.13, "bare_electron_affinity_eV": 3.44}, "film": {"formula": "BaSnO3", "space_group": "Pm-3m", "lattice_lengths_A": [4.123, 4.123, 4.123], "face": "(110)", "cells_in_the_ending": 1, "outer_planes_before_relaxing": "O, BaSnO at 1.5 Å, O₂ at 2.9 Å (the cut goes through a plane of O₂, and leaves it partly filled, with O)", "on_the_relaxed_bare_face": "each element's outermost atom lies at a depth of 0.0 Å for O, 1.0 Å for Ba and 1.3 Å for Sn", "note": "The lattice lengths are the unstrained crystal's, and the bare levels the strained film's.", "hse06_gap_eV": 2.58, "r2scan_rvv10_gap_without_spin_orbit_coupling_eV": 1.63, "spin_orbit_coupling_included": true, "bare_ionisation_energy_eV": 7.55, "bare_electron_affinity_eV": 4.97}, "fit": "3 cells of BaSnO₃(110) on 2 of GeS(001), with [1-11] along [010], in 75.8 Å² and 185 atoms; the film is strained by +4.2% and +0.9% in the plane and −1.3% along its normal", "values": {"valence_offset_eV": -2.53, "conduction_offset_eV": -1.64, "work_of_separation_J_per_m2": 0.66, "shortest_distance_across_A": 1.8, "interface_dipole_eV": -0.11, "alignment": "staggered (type II), with the lower conduction edge in BaSnO₃ and the higher valence edge in GeS"}, "standard_errors": {"valence_offset_eV": 0.2, "conduction_offset_eV": 0.2, "interface_dipole_eV": 0.2}, "definitions": {"valence_offset_eV": "The film's valence edge less the substrate's.", "conduction_offset_eV": "The film's conduction edge less the substrate's.", "work_of_separation_J_per_m2": "The energy to part the interface into two relaxed slabs, with the film still strained.", "shortest_distance_across_A": "The shortest distance between an atom of the substrate and one of the film.", "interface_dipole_eV": "How far joining raises the film's levels against the substrate's, from where a common vacuum level puts them.", "standard_errors": "Rough allowances for tied endings, a field in a slab, charge in r²SCAN's bands or a semimetal's gap on the k-mesh. They aren't statistical, and leave out the method's own error."}, "search": ["the learned potential PET-MAD, with D3's dispersion, relaxed 32 placings, and has a work of separation of 0.85 J/m² for this one", "GeS ends, before relaxing and in one cell of its face, in Ge, S₂ at 1.6 Å, Ge at 2.2 Å", "BaSnO₃ ends, before relaxing and in one cell of its face, in O, BaSnO at 1.5 Å, O₂ at 2.9 Å (the cut goes through a plane of O₂, and leaves it partly filled, with O)"], "other_endings": [], "bonding": "shortest distance across 1.80 Å (O–Ge, the film's atom first); contacts within 1.17 times their covalent radii and 0.7 Å of both atoms' shortest: O–Ge 4.0 per nm² at 1.80–1.90 Å, Ba–S 1.3 per nm² at 3.43 Å, Ba–Ge 1.3 per nm² at 3.44 Å", "structure": {"cell_A": [[7.204, 0.0, 0.0], [0.0, 10.519, 0.0], [0.0, 0.0, 57.6]], "symbols": "Ge S S Ge Ge S S Ge Ge S S Ge Ge S S Ge Ge S S Ge Ge S S Ge Ge S S Ge Ge S S Ge Ge S S Ge Ge S S Ge Ge S S Ge Ge S S Ge Ge S S Ge Ge S S Ge Ge S S Ge Ge S S Ge Ge S S Ge Ge S S Ge Ge S S Ge Ge S S Ge O Ba Sn O O O Ba Sn O O O Ba Sn O O O Ba Sn O O O Ba Sn O O O Ba Sn O O O Ba Sn O O O Ba Sn O O O Ba Sn O O O Ba Sn O O O Ba Sn O O O Ba Sn O O O Ba Sn O O O Ba Sn O O O Ba Sn O O O Ba Sn O O O Ba Sn O O O Ba Sn O O O Ba Sn O O O Ba Sn O O O Ba Sn O O", "substrate_atoms": 80, "positions_from_the_learned_potential_A": [[2.71, 0.47, 7.26], [0.91, 1.48, 8.53], [2.7, 8.92, 8.54], [0.9, 3.92, 9.01], [0.9, 9.25, 10.14], [2.7, 3.63, 10.59], [0.9, 6.89, 10.72], [2.71, 1.26, 11.32], [2.7, 6.58, 12.31], [0.91, 1.61, 12.91], [2.7, 8.92, 13.02], [0.9, 3.96, 13.57], [0.9, 9.22, 14.61], [2.7, 3.66, 15.16], [0.9, 6.85, 15.22], [2.7, 1.3, 15.77], [2.7, 6.56, 16.82], [0.9, 1.59, 17.37], [2.7, 8.92, 17.43], [0.9, 3.96, 17.98], [0.9, 9.22, 19.02], [2.7, 3.66, 19.57], [0.9, 6.85, 19.63], [2.7, 1.3, 20.18], [2.7, 6.56, 21.23], [0.9, 1.59, 21.78], [2.7, 8.92, 21.84], [0.9, 3.96, 22.38], [0.9, 9.22, 23.43], [2.7, 3.64, 24.0], [0.92, 6.87, 24.13], [2.71, 1.27, 24.69], [2.77, 6.52, 25.66], [0.87, 1.53, 26.28], [2.76, 8.86, 26.48], [0.85, 3.9, 26.71], [0.98, 8.94, 28.08], [2.65, 3.49, 28.26], [0.93, 6.52, 28.15], [2.57, 5.21, 29.83], [6.31, 0.47, 7.26], [4.51, 1.48, 8.53], [6.31, 8.92, 8.54], [4.5, 3.92, 9.01], [4.5, 9.25, 10.14], [6.3, 3.63, 10.59], [4.5, 6.89, 10.72], [6.31, 1.26, 11.32], [6.31, 6.58, 12.31], [4.51, 1.61, 12.91], [6.3, 8.92, 13.02], [4.5, 3.96, 13.57], [4.5, 9.22, 14.61], [6.3, 3.66, 15.16], [4.5, 6.85, 15.22], [6.3, 1.3, 15.77], [6.3, 6.56, 16.82], [4.5, 1.59, 17.37], [6.3, 8.92, 17.43], [4.5, 3.96, 17.98], [4.5, 9.22, 19.02], [6.3, 3.66, 19.57], [4.5, 6.85, 19.63], [6.3, 1.3, 20.18], [6.3, 6.56, 21.23], [4.5, 1.59, 21.78], [6.3, 8.92, 21.84], [4.5, 3.96, 22.38], [4.5, 9.22, 23.43], [6.3, 3.63, 23.97], [4.52, 6.88, 24.05], [6.29, 1.26, 24.66], [6.31, 6.53, 25.68], [4.52, 1.59, 26.29], [6.34, 8.89, 26.51], [4.49, 3.97, 26.77], [4.55, 9.13, 28.08], [6.3, 3.68, 28.48], [4.48, 6.72, 28.63], [6.4, 5.82, 29.44], [1.79, 7.7, 50.34], [3.99, 6.67, 49.35], [0.57, 6.84, 49.09], [6.35, 8.43, 49.12], [6.38, 5.82, 47.99], [1.61, 7.6, 47.54], [6.52, 8.56, 46.27], [5.34, 5.05, 46.32], [4.16, 6.82, 46.33], [1.74, 7.69, 44.87], [6.55, 5.94, 44.87], [4.14, 6.81, 43.43], [0.54, 6.81, 43.43], [6.55, 8.57, 43.43], [6.55, 5.94, 42.0], [1.74, 7.69, 42.0], [6.55, 8.57, 40.56], [5.34, 5.06, 40.56], [4.14, 6.81, 40.56], [1.74, 7.69, 39.12], [6.55, 5.94, 39.12], [4.14, 6.81, 37.68], [0.54, 6.81, 37.68], [6.55, 8.57, 37.68], [6.55, 5.94, 36.24], [1.74, 7.69, 36.24], [6.56, 8.61, 34.9], [5.36, 5.03, 34.84], [4.2, 6.85, 34.76], [1.73, 7.64, 33.32], [6.61, 5.74, 33.25], [4.31, 6.9, 32.12], [0.47, 6.85, 31.89], [6.53, 8.55, 31.94], [2.18, 6.75, 30.74], [4.19, 4.19, 50.34], [6.4, 3.16, 49.35], [2.98, 3.33, 49.09], [1.54, 4.92, 49.12], [1.57, 2.31, 47.99], [4.01, 4.09, 47.54], [1.72, 5.05, 46.27], [0.53, 1.55, 46.32], [6.56, 3.32, 46.33], [4.14, 4.19, 44.87], [1.74, 2.43, 44.87], [6.55, 3.31, 43.43], [2.94, 3.31, 43.43], [1.74, 5.06, 43.43], [1.74, 2.43, 42.0], [4.14, 4.19, 42.0], [1.74, 5.06, 40.56], [0.54, 1.56, 40.56], [6.55, 3.31, 40.56], [4.14, 4.19, 39.12], [1.74, 2.43, 39.12], [6.55, 3.31, 37.68], [2.94, 3.31, 37.68], [1.74, 5.06, 37.68], [1.74, 2.43, 36.24], [4.14, 4.19, 36.24], [1.72, 5.07, 34.93], [0.52, 1.57, 34.83], [6.52, 3.3, 34.77], [4.0, 4.2, 33.45], [1.6, 2.37, 33.2], [6.44, 3.14, 31.79], [3.01, 3.24, 32.0], [1.5, 4.2, 31.0], [4.03, 4.53, 30.73], [6.59, 0.68, 50.34], [1.59, 10.17, 49.35], [5.38, 10.34, 49.09], [3.94, 1.41, 49.12], [3.97, 9.32, 47.99], [6.42, 0.58, 47.54], [4.12, 1.54, 46.27], [2.94, 8.56, 46.32], [1.76, 10.33, 46.33], [6.55, 0.68, 44.87], [4.14, 9.44, 44.87], [1.74, 10.32, 43.43], [5.34, 10.32, 43.43], [4.14, 1.56, 43.43], [4.14, 9.44, 42.0], [6.55, 0.68, 42.0], [4.14, 1.56, 40.56], [2.94, 8.57, 40.56], [1.74, 10.32, 40.56], [6.55, 0.68, 39.12], [4.14, 9.44, 39.12], [1.74, 10.32, 37.68], [5.34, 10.32, 37.68], [4.14, 1.56, 37.68], [4.14, 9.44, 36.24], [6.55, 0.68, 36.24], [4.14, 1.54, 34.91], [2.93, 8.58, 34.81], [1.75, 10.32, 34.71], [6.44, 0.65, 33.52], [4.06, 9.42, 33.12], [1.62, 10.33, 31.89], [5.42, 10.41, 31.95], [3.98, 1.49, 31.85], [6.67, 0.73, 30.72]], "relaxed_positions_A": [[2.71, 0.47, 7.26], [0.91, 1.48, 8.53], [2.7, 8.92, 8.54], [0.9, 3.92, 9.01], [0.9, 9.25, 10.14], [2.7, 3.63, 10.59], [0.9, 6.89, 10.72], [2.71, 1.26, 11.32], [2.7, 6.58, 12.31], [0.91, 1.61, 12.91], [2.7, 8.92, 13.02], [0.9, 3.96, 13.57], [0.9, 9.22, 14.61], [2.7, 3.66, 15.16], [0.9, 6.85, 15.22], [2.7, 1.3, 15.77], [2.7, 6.56, 16.82], [0.9, 1.59, 17.37], [2.7, 8.92, 17.43], [0.9, 3.96, 17.98], [0.9, 9.22, 19.02], [2.7, 3.66, 19.57], [0.9, 6.85, 19.63], [2.7, 1.3, 20.18], [2.7, 6.56, 21.23], [0.9, 1.59, 21.78], [2.7, 8.92, 21.84], [0.9, 3.96, 22.38], [0.9, 9.22, 23.43], [2.7, 3.63, 23.97], [0.89, 6.88, 24.12], [2.7, 1.27, 24.63], [2.72, 6.5, 25.64], [0.9, 1.53, 26.24], [2.69, 8.87, 26.42], [0.89, 3.9, 26.73], [0.91, 8.88, 28.07], [2.69, 3.47, 28.34], [0.91, 6.5, 28.05], [2.75, 5.22, 29.87], [6.31, 0.47, 7.26], [4.51, 1.48, 8.53], [6.31, 8.92, 8.54], [4.5, 3.92, 9.01], [4.5, 9.25, 10.14], [6.3, 3.63, 10.59], [4.5, 6.89, 10.72], [6.31, 1.26, 11.32], [6.31, 6.58, 12.31], [4.51, 1.61, 12.91], [6.3, 8.92, 13.02], [4.5, 3.96, 13.57], [4.5, 9.22, 14.61], [6.3, 3.66, 15.16], [4.5, 6.85, 15.22], [6.3, 1.3, 15.77], [6.3, 6.56, 16.82], [4.5, 1.59, 17.37], [6.3, 8.92, 17.43], [4.5, 3.96, 17.98], [4.5, 9.22, 19.02], [6.3, 3.66, 19.57], [4.5, 6.85, 19.63], [6.3, 1.3, 20.18], [6.3, 6.56, 21.23], [4.5, 1.59, 21.78], [6.3, 8.92, 21.84], [4.5, 3.96, 22.38], [4.5, 9.22, 23.43], [6.3, 3.62, 23.97], [4.49, 6.89, 24.05], [6.3, 1.26, 24.64], [6.28, 6.51, 25.68], [4.5, 1.57, 26.23], [6.27, 8.88, 26.48], [4.51, 3.94, 26.76], [4.46, 8.99, 28.06], [6.32, 3.57, 28.39], [4.46, 6.57, 28.41], [6.4, 5.75, 29.38], [1.87, 7.8, 50.46], [4.07, 6.77, 49.47], [0.65, 6.94, 49.21], [6.42, 8.53, 49.24], [6.45, 5.92, 48.11], [1.69, 7.7, 47.66], [6.6, 8.66, 46.38], [5.42, 5.15, 46.44], [4.24, 6.92, 46.45], [1.82, 7.79, 44.99], [6.62, 6.04, 44.99], [4.22, 6.92, 43.55], [0.62, 6.92, 43.55], [6.62, 8.67, 43.55], [6.62, 6.04, 42.11], [1.82, 7.79, 42.11], [6.62, 8.67, 40.67], [5.42, 5.16, 40.67], [4.22, 6.92, 40.67], [1.82, 7.79, 39.24], [6.62, 6.04, 39.24], [4.22, 6.92, 37.8], [0.62, 6.92, 37.8], [6.62, 8.67, 37.8], [6.62, 6.04, 36.36], [1.82, 7.79, 36.36], [6.64, 8.69, 34.95], [5.43, 5.12, 34.93], [4.26, 6.94, 34.9], [1.85, 7.81, 33.41], [6.63, 5.87, 33.44], [4.43, 7.02, 32.18], [0.61, 6.96, 31.93], [6.57, 8.71, 31.98], [2.39, 6.78, 30.68], [4.27, 4.29, 50.46], [6.47, 3.26, 49.47], [3.06, 3.43, 49.21], [1.62, 5.02, 49.24], [1.65, 2.41, 48.11], [4.09, 4.19, 47.66], [1.8, 5.15, 46.38], [0.61, 1.65, 46.44], [6.64, 3.42, 46.45], [4.22, 4.29, 44.99], [1.82, 2.53, 44.99], [6.62, 3.41, 43.55], [3.02, 3.41, 43.55], [1.82, 5.16, 43.55], [1.82, 2.53, 42.11], [4.22, 4.29, 42.11], [1.82, 5.16, 40.67], [0.62, 1.66, 40.67], [6.62, 3.41, 40.67], [4.22, 4.29, 39.24], [1.82, 2.53, 39.24], [6.62, 3.41, 37.8], [3.02, 3.41, 37.8], [1.82, 5.16, 37.8], [1.82, 2.53, 36.36], [4.22, 4.29, 36.36], [1.78, 5.19, 34.99], [0.6, 1.67, 34.92], [6.6, 3.37, 34.94], [4.03, 4.28, 33.59], [1.68, 2.47, 33.31], [6.54, 3.3, 31.8], [3.1, 3.31, 32.11], [1.64, 4.24, 31.06], [4.18, 4.54, 30.82], [6.67, 0.78, 50.46], [1.67, 10.27, 49.47], [5.46, 10.44, 49.21], [4.02, 1.51, 49.24], [4.05, 9.42, 48.11], [6.5, 0.68, 47.66], [4.2, 1.65, 46.38], [3.01, 8.66, 46.44], [1.84, 10.43, 46.45], [6.62, 0.78, 44.99], [4.22, 9.54, 44.99], [1.82, 10.42, 43.55], [5.42, 10.42, 43.55], [4.22, 1.66, 43.55], [4.22, 9.54, 42.11], [6.62, 0.78, 42.11], [4.22, 1.66, 40.67], [3.02, 8.67, 40.67], [1.82, 10.42, 40.67], [6.62, 0.78, 39.24], [4.22, 9.54, 39.24], [1.82, 10.42, 37.8], [5.42, 10.42, 37.8], [4.22, 1.66, 37.8], [4.22, 9.54, 36.36], [6.62, 0.78, 36.36], [4.23, 1.62, 34.98], [3.02, 8.69, 34.89], [1.83, 10.44, 34.87], [6.52, 0.72, 33.66], [4.18, 9.53, 33.3], [1.74, 10.44, 31.96], [5.55, 10.53, 32.04], [4.07, 1.57, 31.99], [6.83, 0.93, 30.9]], "largest_force_eV_per_A": 0.099}, "notes_on_the_results": {"warnings": ["The slab of BaSnO₃ carries a field, by which its levels are put 0.20 eV lower at the interface than in its middle. The values are less sure for that.", "BaSnO₃'s bare levels, and so the dipole, are those of its partly filled plane, and may be far from a real surface's. So may the line-up, where the crystals hardly bond.", "In r²SCAN's narrower gaps the two crystals' bands overlap, so charge that passes between them may make the offsets too small.", "The joined cell has rearranged, moving an atom of Ge in GeS by 1.3 Å and an atom of O in BaSnO₃ by 1.4 Å, and another search could end elsewhere.", "The crystals have begun to react or mix, and the values include that. These atoms have lost at least half of their shortest bonds to their own crystal, and are bonded to the other: 1 O of BaSnO₃ (from Sn to Ge)."]}, "run_times": ["structure search with the learned potential PET-MAD and D3 (185 atoms): 698 s on 16 vCPUs (AMD EPYC).", "r²SCAN+rVV10 potentials and edges of a bulk crystal in our DFT code, 2 runs (5 to 8 atoms): 6 to 8 s each on 16 vCPUs (AMD EPYC, Intel Xeon).", "HSE06 band edges of a bulk crystal in our DFT code, 2 runs (5 to 8 atoms): 6 s each on 16 vCPUs (AMD EPYC).", "r²SCAN+rVV10 relaxation of a slab in our DFT code, 3 runs (80 to 185 atoms): 57 to 2,168 s each on 16 vCPUs (AMD EPYC).", "r²SCAN+rVV10 single point of a slab in our DFT code, 3 runs (80 to 185 atoms): 46 to 267 s each on 16 vCPUs (AMD EPYC, Intel Xeon)."]}